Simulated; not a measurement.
{"reaction": "Rh(acac) + CH4 → RhH(acac)(CH3)", "what": "Oxidative addition in the gas: the metal inserts into the C–H bond of CH4.", "abbreviations": {"acac": "acetylacetonate, C5H7O2"}, "about": "One reaction of two uncharged molecules in the gas. The first is a precursor for atomic layer or chemical vapour deposition, a fragment of one or the product of its earlier exchanges, and the other a co-reactant, etchant, by-product or radical that it may meet. Such reactions run where doses overlap, and are only analogues of those on a surface. The reaction was listed by rule, so the same pair may react faster in another way, and its molecules may never have been made. Each is taken as a monomer, though some, such as BH3 and many of Al's, dimerise. Formulas show which atoms are joined, and no multiple bonds.", "method": {"program": "PySCF 2.15.1, in Gaussian basis sets with density fitting. Elements beyond Kr have scalar-relativistic core potentials, and lighter ones no relativity.", "search": "The learned potential OrbMol-v2 searched each molecule's shapes, conformers and spins. It sought the path from random guesses with the bonds half made, and by drawing the free molecules together, and followed each saddle down on both sides. Isomers of one complex are taken to interconvert freely.", "structures": "The lowest few forms of each molecule and the lowest path's saddles were relaxed in ωB97X-D3(BJ), in def2-TZVP with def2-SVP on C and H. So were that path's intermediates, and the reactants' complex and the deepest one where the potential binds them by over 34 kJ/mol, in one whole spin. That functional also gave the harmonic vibrations (by finite differences), the dipoles, the Mayer bond orders and the Hirshfeld charges, whose free atoms are spherical, spin-restricted Hartree–Fock ones.", "energies": "Single points on those structures in def2-TZVPD, with no counterpoise correction. ωB97M-V is the main method, and each molecule has the spin that is lowest in it. Open shells are unrestricted, and so is a singlet saddle, pair's complex or molecule with a partly filled d shell, where ωB97X-D3(BJ) finds that lower. Those states were tested for stability only in that functional, from which the others start. The d⁰ molecules of Cr, Ru and Os were tested too, unless a doubt says otherwise, but are taken as open shells only where all four functionals prefer that by 8 kJ/mol or more, since exact exchange favours it. Other singlet molecules are restricted and untested. r²SCAN has no exact exchange, and usually puts barriers too low. Spin–orbit coupling is left out, but for the levels of free O, OH and halogen atoms, which are from separate first-order PBE0 runs in our DFT code.", "CCSD(T)": "On restricted Hartree–Fock orbitals with a frozen core, in def2-TZVPP, plus MP2's change on going to def2-QZVPP. It isn't extrapolated to a complete basis. Transition metals' outer s and p shells, and the d shells of Ga to Br and In to I, are correlated in these valence bases with no counterpoise correction, which overbinds their saddles and complexes (by up to 26 kJ/mol, or 39%, in a few tests in MP2).", "thermal_terms": "Ideal gases at 1 bar, of rigid rotors with unscaled harmonic vibrations, each in one conformer. The entropy of modes under about 100 cm⁻¹ is damped by Grimme's formula. All the methods share these terms.", "rates": "Transition-state theory from the free reactants over each saddle, with Eckart's tunnelling. That is in series with their meeting, as hard spheres 5 Å across, and with the products' parting, by detailed balance with such a meeting (or for a single product, with its falling apart at kT/h). They're forward rates, in the limit of high pressure, with any complex in a steady state. An error of 10 kJ/mol changes one eightfold at 300 °C. The shared entropies' error can be tenfold too, and isn't in the spread."}, "known_errors": ["Against measurements on small molecules, ωB97M-V missed three of our five marks. Its reaction enthalpies are off by 7 kJ/mol on average (8%) in 27 cases with no transition metal, which passed, and by 20 (24%) in 14 with one, which missed. Its 16 rates of abstraction are off threefold on average, which passed. Its 12 other rates are off twentyfold, and their changes between like cases by 106%, which missed. The worst are its only two of transition metals: Ti(NMe2)4 with NH3 is ten million times too slow, for no known reason, and Fe(CO)4 with H2, which changes spin, 20,000 times too fast. Its 20 activation energies are off by 7 kJ/mol (42%), which missed. In that order CCSD(T), which lacks that Ti case, is off by 6%, 16%, elevenfold, eightfold and 21%. Four more cases have no calculated rate. Nearly all the rates are of silanes and germanes, and none is of Mo, W, Ru, Rh or Ir, nor of an exchange between centres, a silylation, an addition to an oxo or a transfer of O.", "In 47 random cases with a rate, most of them small, a separate search from other random starts gave one over ten times higher in 1 (2%), by 300,000 times, and over ten times lower in 2.", "DFT refines only the potential's lowest saddle for a stage, unless that fails. "], "molecules": {"Rh(acac)": {"spin": "triplet", "other_spins_over_it_kJ_mol": {"singlet, as one determinant that mixes spins (⟨S²⟩ is 0.48 in ωB97M-V), so the pure spin's gap can be twice this": {"ωB97M-V": 2.5, "PW6B95-D3(BJ)": -4.1, "PBE0-D3(BJ)": 1.7, "r²SCAN-D4": -6.0}}, "charges_e": ["Rh +0.36"], "dipole_D": 0.15, "symmetry_number": 2}, "CH4": {"spin": "singlet", "reacting_bonds": ["C–H 1.10 Å, order 1.00"], "dipole_D": 0.0, "symmetry_number": 12}, "RhH(acac)(CH3)": {"spin": "singlet", "reacting_bonds": ["Rh–C 2.01 Å, order 1.02", "Rh–H 1.50 Å, order 0.96"], "charges_e": ["Rh +0.45"], "dipole_D": 2.6, "symmetry_number": 1}}, "the_parted_bond_in_the_product": "C–H 2.38 Å, order 0.04", "reaction_enthalpy_at_298_K_kJ_mol": {"ωB97M-V": -21.4, "PW6B95-D3(BJ)": -25.6, "PBE0-D3(BJ)": -34.4, "r²SCAN-D4": -75.0, "CCSD(T)": -53.9, "range": "53.6 kJ/mol, 127% of their mean size", "signs": "agree"}, "of_which_zero_point_kJ_mol": 0.7, "reaction_entropy_at_298_K_J_mol_K": -142.8, "ωB97M-V_reaction_free_energy_at_1_bar_kJ_mol": {"100 °C": 32.1, "200 °C": 46.4, "300 °C": 60.5, "400 °C": 74.3}, "paths": [{"whole_spin": "singlet", "tries": 176, "path": "The lowest found. A lower one may exist.", "stages": [{"saddle_between": "the reactants' complex and the product, by descents on the potential, whose saddle is like this one", "imaginary_mode_cm-1": "620i", "enthalpy_over_the_free_reactants_at_298_K_kJ_mol": {"ωB97M-V": -10.9, "PW6B95-D3(BJ)": -16.4, "PBE0-D3(BJ)": -25.6, "r²SCAN-D4": -59.7, "CCSD(T)": -47.9, "range": "48.8 kJ/mol, 152% of their mean size", "signs": "agree"}, "of_which_zero_point_kJ_mol": -0.6, "entropy_at_298_K_J_mol_K": -145.7, "parting": ["C–H 1.60 Å, order 0.27"], "forming": ["Rh–C 2.08 Å, order 0.79", "Rh–H 1.53 Å, order 0.74"], "charge_on_the_first_reactants_atoms_e": 0.11, "structure_Å": "Rh 0.00 0.00 0.00; C -2.04 -2.66 2.57; H -2.47 -2.56 3.58; H -2.83 -2.97 1.87; H -1.28 -3.46 2.57; C -1.41 -1.38 2.09; O -0.93 -1.47 0.91; C -1.40 -0.26 2.93; H -1.87 -0.37 3.91; C -0.86 1.01 2.62; C -0.95 2.12 3.64; H 0.06 2.46 3.89; H -1.48 2.97 3.19; H -1.47 1.81 4.56; O -0.28 1.31 1.54; C -0.24 -0.95 -1.83; H 0.41 -0.57 -2.64; H -1.28 -0.60 -2.01; H -0.25 -2.05 -1.88; H 0.89 -1.04 -0.69"}]}, {"whole_spin": "triplet", "tries": 208, "path": "The lowest found. A lower one may exist.", "stages": [{"imaginary_mode_cm-1": "303i", "enthalpy_over_the_free_reactants_at_298_K_kJ_mol": {"ωB97M-V": 29.1, "PW6B95-D3(BJ)": 27.5, "PBE0-D3(BJ)": 12.0, "r²SCAN-D4": -20.9, "range": "50.0 kJ/mol, 223% of their mean size", "signs": "differ"}, "of_which_zero_point_kJ_mol": -5.4, "entropy_at_298_K_J_mol_K": -135.9, "parting": ["C–H 1.72 Å, order 0.26"], "forming": ["Rh–C 2.06 Å, order 0.84", "Rh–H 1.56 Å, order 0.74"], "charge_on_the_first_reactants_atoms_e": 0.1, "spin_on_them": 1.85, "structure_Å": "Rh 0.00 0.00 0.00; C 2.92 1.18 -3.10; H 3.79 1.28 -2.43; H 3.24 0.74 -4.05; H 2.53 2.20 -3.28; C 1.86 0.36 -2.40; O 1.47 0.85 -1.29; C 1.41 -0.82 -3.01; H 1.86 -1.09 -3.97; C 0.44 -1.70 -2.50; C 0.07 -2.94 -3.29; H -1.01 -2.91 -3.52; H 0.63 -3.02 -4.23; H 0.25 -3.83 -2.67; O -0.19 -1.56 -1.41; C -0.97 0.32 1.79; H 0.23 1.21 0.95; H -1.67 1.17 1.87; H -0.39 0.24 2.72; H -1.57 -0.62 1.67"}]}], "rates": {"whole_spin": "singlet", "°C": [100, 200, 300, 400], "log10_rate_constant_cm3_per_molecule_and_s": {"ωB97M-V": [-12.6, -12.7, -12.8, -12.8], "PW6B95-D3(BJ)": [-11.8, -12.1, -12.3, -12.4], "PBE0-D3(BJ)": [-10.5, -11.1, -11.5, -11.7], "r²SCAN-D4": [-9.2, -9.2, -9.2, -9.4], "CCSD(T)": [-9.2, -9.3, -9.6, -10.0], "range": [3.4, 3.5, 3.6, 3.4]}, "ωB97M-V_log10_chance_per_collision": [-3.3, -3.5, -3.6, -3.7], "ωB97M-V_limited_at_300_°C_by": "a saddle", "ωB97M-V_tunnelling_factor_at_the_highest_saddle": [1.0, 1.0, 1.0, 1.0]}, "doubts": ["A single product has to lose its energy in collisions, so at a reactor's low pressure the rate can be far lower, or the product may fall apart in another way.", "Some of these results are doubtful; see the notes after them."], "notes_on_the_results": {"doubts": ["Rh(acac) is lower as a singlet in PW6B95-D3(BJ) (4 kJ/mol) and r²SCAN-D4 (6 kJ/mol), but every method's values are for the triplet.", "The rate is the singlet path's, which the reactants in their lowest spins can reach only by a change of spin. That crossing wasn't calculated, and can make it far slower.", "The triplet path, which the reactants enter with no crossing, gives a log10 rate constant of -15.8 at 300 °C in ωB97M-V, which is what would remain if they never crossed on the way in.", "Its highest saddle lies below the free reactants in electronic energy, where transition-state theory overstates the rate. No barrier was sought on the way into the complex before it."]}, "run_times": ["search over shapes, conformers and spins, with the learned potential OrbMol-v2, 3 runs (5 to 20 atoms): 9 to 116 s each on 4 vCPUs (AMD EPYC, Intel Xeon).", "ωB97X-D3(BJ) relaxations and vibrations, and single points in four functionals, in PySCF (15 atoms): 2,084 s on 8 vCPUs (AMD EPYC).", "ωB97X-D3(BJ) relaxations and vibrations, and single points in four functionals, in PySCF (5 atoms): 15 s on 4 vCPUs (AMD EPYC).", "ωB97X-D3(BJ) relaxations and vibrations, and single points in four functionals, in PySCF (20 atoms): 2,300 s on 16 vCPUs (AMD EPYC).", "search for a reaction's path, with the learned potential OrbMol-v2, 4 runs (20 atoms): 442 to 1,217 s each on 16 vCPUs (AMD EPYC).", "ωB97X-D3(BJ) saddle search and vibrations, and single points in four functionals, in PySCF, 2 runs (20 atoms): 1,809 to 3,000 s each on 8 vCPUs (AMD EPYC, Intel Xeon).", "CCSD(T) in a triple-zeta basis, and MP2 in that and a quadruple-zeta one, in PySCF, 3 runs (15 to 20 atoms): 8,111 to 16,687 s each on 32 vCPUs (AMD EPYC, Intel Xeon).", "CCSD(T) in a triple-zeta basis, and MP2 in that and a quadruple-zeta one, in PySCF (5 atoms): 7 s on 4 vCPUs (AMD EPYC)."]}